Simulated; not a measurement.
{"material": "Pnma MoO₃(100) on Cmce P(010)", "family": "junctions of semiconductors and insulators", "design": {"substrate": "P", "film": "MoO3", "fit": 1}, "method": "One abrupt interface between two stoichiometric slabs in vacuum, at 0 K, with the film strained to the substrate. Indices are on the axes of each space group's standard setting. Each crystal was relaxed beforehand in r²SCAN+rVV10 in VASP. The learned potential PET-MAD ranked its faces and endings, and with D3 chose the arrangement, and but for magnetic metals and some other magnets set the film's thinning and inner displacements and each slab's far face, which DFT holds as they are. r²SCAN+rVV10 in our DFT code (PAW, 480 eV, dipole correction) relaxed up to 6 Å on each side of the interface, and the same atoms of each slab alone, for up to three pairs of endings. The values are those of the pair with the highest work of separation less the cost of its two cuts, which is the potential's less what the bare slabs gain in DFT. Band edges are those of the unstrained bulk crystals in HSE06, plus any spin–orbit shift from r²SCAN in VASP, lined up by the atoms' potentials in each slab's middle, and followed to the interface along any field there.", "check_against_measurements": {"summary": "The valence offsets were compared with published measurements on 103 pairs, whatever face was measured, and the conduction offsets on 40, many of them derived from measured gaps. They were 0.91 and 0.93 eV off (root mean square). Half of the valence offsets were within 0.38 eV, but 19 missed by over 1 eV, and the worst by 3.9 eV. Sorted afterwards, those with a face that is said to be made neutral by a partly filled plane, or with a warning of a field, did no better than predicting no change, and those with a gap of over 6 eV were about 1.2 eV off. The work and the dipole are unchecked. About a fifth of the library was added after this comparison: most of its magnets, ordered alloys and semimetals, every crystal of over 24 atoms, and those with Pr, Nd or a noble gas.", "properties": {"valence offset": {"bar": "missed, with a mean error in a change of 0.92 eV, against a bar of 0.35 and 1.76 for predicting no change", "least_change_taken_as_resolved": "0.95 eV"}, "conduction offset": {"bar": "missed, with a mean error in a change of 0.70 eV, against a bar of 0.35 and 1.42 for predicting no change", "least_change_taken_as_resolved": "0.95 eV"}}}, "known_limit": "Our DFT code often warns that a k-mesh, which is shifted off Γ, lacks the crystal's symmetry. For 107 bulk crystals with that warning, the HSE06 gaps were within 0.1 eV of VASP's. Its effect on the slabs is untested.", "warnings": ["Nothing tests how far the two crystals would react in time, or whether this interface could be grown. Other faces, endings or oxygen contents can give very different values."], "caution": "Some of these results are doubtful; see the notes after them.", "substrate": {"formula": "P", "space_group": "Cmce", "lattice_lengths_A": [3.287, 10.659, 4.484], "face": "(010)", "cells_in_the_ending": 1, "outer_planes_before_relaxing": "P₂, P₂ at 2.1 Å", "hse06_gap_eV": 0.39, "r2scan_rvv10_gap_without_spin_orbit_coupling_eV": 0.01, "spin_orbit_coupling_included": false, "bare_ionisation_energy_eV": 4.66, "bare_electron_affinity_eV": 4.26}, "film": {"formula": "MoO3", "space_group": "Pnma", "lattice_lengths_A": [13.616, 3.687, 3.901], "face": "(100)", "cells_in_the_ending": 1, "outer_planes_before_relaxing": "O, MoO at 1.8 Å, O at 2.2 Å", "on_the_relaxed_bare_face": "each element's outermost atom lies at a depth of 0.0 Å for O and 1.7 Å for Mo", "note": "The lattice lengths are the unstrained crystal's, and the bare levels the strained film's.", "hse06_gap_eV": 3.2, "r2scan_rvv10_gap_without_spin_orbit_coupling_eV": 2.25, "spin_orbit_coupling_included": true, "bare_ionisation_energy_eV": 9.55, "bare_electron_affinity_eV": 6.35}, "fit": "6 cells of MoO₃(100) on 6 of P(010), with [001] along [20-1], in 88.4 Å² and 264 atoms; the film is strained by +3.1% and −0.6% in the plane and −0.9% along its normal", "values": {"valence_offset_eV": -3.15, "conduction_offset_eV": -0.34, "work_of_separation_J_per_m2": 0.26, "shortest_distance_across_A": 2.96, "interface_dipole_eV": 1.74, "alignment": "staggered (type II), with the lower conduction edge in MoO₃ and the higher valence edge in P"}, "standard_errors": {"valence_offset_eV": 0.2, "conduction_offset_eV": 0.2, "interface_dipole_eV": 0.2}, "definitions": {"valence_offset_eV": "The film's valence edge less the substrate's.", "conduction_offset_eV": "The film's conduction edge less the substrate's.", "work_of_separation_J_per_m2": "The energy to part the interface into two relaxed slabs, with the film still strained.", "shortest_distance_across_A": "The shortest distance between an atom of the substrate and one of the film.", "interface_dipole_eV": "How far joining raises the film's levels against the substrate's, from where a common vacuum level puts them.", "standard_errors": "Rough allowances for tied endings, a field in a slab, charge in r²SCAN's bands or a semimetal's gap on the k-mesh. They aren't statistical, and leave out the method's own error."}, "search": ["the learned potential PET-MAD, with D3's dispersion, relaxed 32 placings, and has a work of separation of 0.39 J/m² for this one", "P ends, before relaxing and in one cell of its face, in P₂, P₂ at 2.1 Å", "MoO₃ ends, before relaxing and in one cell of its face, in O, MoO at 1.8 Å, O at 2.2 Å"], "other_endings": [], "bonding": "shortest distance across 2.96 Å (O–P, the film's atom first); contacts within 1.17 times their covalent radii and 0.7 Å of both atoms' shortest: none", "structure": {"cell_A": [[6.574, 4.484, 0.0], [-6.574, 8.967, 0.0], [0.0, 0.0, 60.48]], "symbols": "P P P P P P P P P P P P P P P P P P P P P P P P P P P P P P P P P P P P P P P P P P P P P P P P P P P P P P P P P P P P P P P P P P P P P P P P P P P P P P P P P P P P P P P P P P P P P P P P P P P P P P P P P P P P P P P P P P P P P P P P O Mo O O O O Mo O O Mo O O O O Mo O O Mo O O O O Mo O O Mo O O O O Mo O O Mo O O O O Mo O O Mo O O O O Mo O O Mo O O O O Mo O O Mo O O O O Mo O O Mo O O O O Mo O O Mo O O O O Mo O O Mo O O O O Mo O O Mo O O O O Mo O O Mo O O O O Mo O O Mo O O O O Mo O O Mo O O O O Mo O O Mo O O O O Mo O O Mo O O O O Mo O O Mo O O O O Mo O", "substrate_atoms": 120, "positions_from_the_learned_potential_A": [[-1.65, 6.38, 7.27], [-3.3, 4.92, 7.26], [-1.65, 7.16, 9.36], [-3.3, 8.62, 9.35], [-3.29, 6.34, 12.57], [-1.64, 4.87, 12.57], [-3.29, 7.11, 14.68], [-1.64, 8.58, 14.68], [-1.64, 6.34, 17.9], [-3.29, 4.87, 17.9], [-1.64, 7.11, 20.01], [-3.29, 8.58, 20.01], [-3.29, 6.34, 23.23], [-1.64, 4.87, 23.23], [-3.29, 7.11, 25.34], [-1.64, 8.58, 25.34], [-1.63, 6.28, 28.56], [-3.27, 4.81, 28.52], [-1.66, 7.08, 30.65], [-3.3, 8.55, 30.57], [-1.65, 10.86, 7.27], [-3.3, 9.4, 7.26], [-1.65, 11.64, 9.36], [3.28, 4.14, 9.35], [-3.29, 10.82, 12.57], [-1.64, 9.35, 12.57], [3.29, 2.63, 14.68], [4.93, 4.1, 14.68], [-1.64, 10.82, 17.9], [-3.29, 9.35, 17.9], [-1.64, 11.6, 20.01], [3.29, 4.1, 20.01], [-3.29, 10.82, 23.23], [-1.64, 9.35, 23.23], [3.29, 2.63, 25.34], [4.93, 4.1, 25.34], [-1.63, 10.77, 28.57], [-3.28, 9.31, 28.48], [-1.64, 11.53, 30.67], [3.28, 4.01, 30.68], [1.64, 1.89, 7.27], [-0.01, 0.44, 7.26], [1.64, 2.67, 9.36], [-0.01, 4.14, 9.35], [-0.0, 1.85, 12.57], [-4.93, 9.35, 12.57], [0.0, 2.63, 14.68], [1.64, 4.1, 14.68], [1.64, 1.85, 17.9], [-0.0, 0.39, 17.9], [1.64, 2.63, 20.01], [0.0, 4.1, 20.01], [-0.0, 1.85, 23.23], [-4.93, 9.35, 23.23], [0.0, 2.63, 25.34], [1.64, 4.1, 25.34], [1.63, 1.79, 28.49], [-0.01, 0.32, 28.55], [1.65, 2.52, 30.59], [0.02, 4.02, 30.65], [1.64, 6.38, 7.27], [-0.01, 4.92, 7.26], [1.64, 7.16, 9.36], [-0.01, 8.62, 9.35], [-0.0, 6.34, 12.57], [1.64, 4.87, 12.57], [-0.0, 7.11, 14.68], [1.64, 8.58, 14.68], [1.64, 6.34, 17.9], [-0.0, 4.87, 17.9], [1.64, 7.11, 20.01], [0.0, 8.58, 20.01], [-0.0, 6.34, 23.23], [1.64, 4.87, 23.23], [-0.0, 7.11, 25.34], [1.64, 8.58, 25.34], [1.65, 6.28, 28.6], [0.01, 4.82, 28.57], [1.65, 7.07, 30.69], [0.0, 8.53, 30.67], [1.64, 10.86, 7.27], [-0.01, 9.4, 7.26], [-4.94, 7.16, 9.36], [-0.01, 13.1, 9.35], [-0.0, 10.82, 12.57], [1.64, 9.35, 12.57], [0.0, 11.6, 14.68], [-4.93, 8.58, 14.68], [1.64, 10.82, 17.9], [-0.0, 9.35, 17.9], [-4.93, 7.11, 20.01], [-0.0, 13.06, 20.01], [-0.0, 10.82, 23.23], [1.64, 9.35, 23.23], [0.0, 11.6, 25.34], [-4.93, 8.58, 25.34], [1.65, 10.75, 28.51], [0.0, 9.29, 28.57], [-4.91, 7.05, 30.59], [0.02, 12.99, 30.65], [4.92, 6.38, 7.27], [3.28, 4.92, 7.26], [-1.65, 2.67, 9.36], [3.28, 8.62, 9.35], [3.29, 6.34, 12.57], [4.93, 4.87, 12.57], [3.29, 7.11, 14.68], [-1.64, 4.1, 14.68], [4.93, 6.34, 17.9], [3.29, 4.87, 17.9], [-1.64, 2.63, 20.01], [3.29, 8.58, 20.01], [3.29, 6.34, 23.23], [4.93, 4.87, 23.23], [3.29, 7.11, 25.34], [-1.64, 4.1, 25.34], [4.93, 6.27, 28.58], [3.29, 4.81, 28.59], [-1.65, 2.59, 30.67], [3.29, 8.56, 30.62], [0.92, 4.46, 53.22], [1.09, 4.58, 51.57], [2.51, 5.57, 51.38], [-0.27, 5.89, 51.04], [4.1, 6.63, 49.24], [1.32, 6.96, 48.92], [2.74, 7.94, 48.72], [2.9, 8.05, 47.06], [2.37, 5.44, 46.47], [2.21, 5.31, 44.81], [4.08, 6.56, 44.61], [1.38, 6.99, 44.29], [2.49, 5.51, 42.5], [-0.23, 5.95, 42.17], [1.66, 7.19, 41.98], [1.49, 7.06, 40.32], [0.96, 4.45, 39.72], [1.1, 4.55, 38.07], [2.52, 5.52, 37.83], [-0.26, 5.86, 37.52], [4.11, 6.58, 35.63], [1.33, 6.91, 35.34], [2.74, 7.88, 35.12], [2.9, 7.95, 33.44], [4.21, 6.7, 53.22], [4.38, 6.82, 51.57], [-0.78, 3.32, 51.38], [3.02, 8.13, 51.04], [0.81, 4.39, 49.24], [-1.97, 4.72, 48.92], [-0.55, 5.69, 48.72], [-0.39, 5.81, 47.06], [-0.91, 3.2, 46.47], [-1.08, 3.07, 44.81], [0.8, 4.32, 44.61], [-1.91, 4.75, 44.29], [-0.8, 3.27, 42.5], [3.06, 8.19, 42.17], [-1.63, 4.94, 41.98], [-1.79, 4.81, 40.32], [4.25, 6.69, 39.72], [4.38, 6.79, 38.07], [-0.77, 3.28, 37.83], [3.03, 8.09, 37.51], [0.8, 4.34, 35.64], [-1.97, 4.67, 35.28], [-0.55, 5.65, 35.12], [-0.35, 5.8, 33.46], [-1.27, 7.45, 53.22], [-1.1, 7.57, 51.57], [0.32, 8.55, 51.38], [-2.46, 8.88, 51.04], [1.91, 9.62, 49.24], [-0.87, 9.95, 48.92], [0.55, 10.93, 48.72], [0.71, 11.04, 47.06], [0.18, 8.43, 46.47], [0.01, 8.3, 44.81], [1.89, 9.55, 44.61], [-0.82, 9.98, 44.29], [0.29, 8.5, 42.5], [-2.42, 8.94, 42.17], [-0.53, 10.17, 41.98], [-0.7, 10.05, 40.32], [-1.23, 7.44, 39.72], [-1.09, 7.54, 38.07], [0.33, 8.51, 37.83], [-2.45, 8.84, 37.52], [1.91, 9.57, 35.61], [-0.87, 9.9, 35.34], [0.54, 10.88, 35.12], [0.66, 11.02, 33.45], [2.01, 9.69, 53.22], [2.18, 9.81, 51.57], [-2.97, 6.31, 51.38], [0.83, 11.12, 51.04], [-1.38, 7.38, 49.24], [-4.16, 7.71, 48.92], [-2.74, 8.68, 48.72], [-2.58, 8.8, 47.06], [-3.1, 6.18, 46.47], [-3.27, 6.06, 44.81], [-1.4, 7.31, 44.61], [-4.1, 7.74, 44.29], [-2.99, 6.26, 42.5], [0.87, 11.18, 42.17], [-3.82, 7.93, 41.98], [-3.99, 7.8, 40.32], [2.06, 9.68, 39.72], [2.19, 9.77, 38.07], [-2.97, 6.26, 37.83], [0.84, 11.09, 37.51], [-1.38, 7.33, 35.64], [-4.15, 7.66, 35.27], [-2.73, 8.64, 35.12], [-2.49, 8.73, 33.46], [-3.46, 10.44, 53.22], [-3.29, 10.56, 51.57], [-1.87, 11.54, 51.38], [1.92, 2.9, 51.04], [-0.29, 12.61, 49.24], [3.51, 3.97, 48.92], [4.93, 4.95, 48.72], [5.09, 5.06, 47.06], [-2.01, 11.42, 46.47], [-2.18, 11.29, 44.81], [-0.3, 12.54, 44.61], [3.57, 4.0, 44.29], [-1.9, 11.49, 42.5], [1.97, 2.96, 42.17], [3.85, 4.2, 41.98], [3.68, 4.07, 40.32], [-3.42, 10.42, 39.72], [-3.29, 10.52, 38.07], [-1.87, 11.5, 37.83], [1.93, 2.86, 37.51], [-0.28, 12.56, 35.64], [3.52, 3.93, 35.35], [4.93, 4.9, 35.12], [5.08, 4.97, 33.45], [-0.18, 12.68, 53.22], [-0.01, 12.8, 51.57], [-5.16, 9.3, 51.38], [5.21, 5.14, 51.04], [-3.57, 10.37, 49.24], [0.22, 1.73, 48.92], [1.65, 2.71, 48.72], [1.8, 2.82, 47.06], [-5.3, 9.17, 46.47], [-5.46, 9.05, 44.81], [-3.59, 10.3, 44.61], [0.28, 1.76, 44.29], [-5.18, 9.25, 42.5], [5.25, 5.2, 42.17], [0.56, 1.95, 41.98], [0.4, 1.83, 40.32], [-0.14, 12.67, 39.72], [0.0, 12.77, 38.07], [-5.15, 9.26, 37.84], [5.23, 5.11, 37.52], [-3.57, 10.32, 35.62], [0.24, 1.68, 35.25], [1.65, 2.67, 35.12], [1.85, 2.87, 33.46]], "relaxed_positions_A": [[-1.65, 6.38, 7.27], [-3.3, 4.92, 7.26], [-1.65, 7.16, 9.36], [-3.3, 8.62, 9.35], [-3.29, 6.34, 12.57], [-1.64, 4.87, 12.57], [-3.29, 7.11, 14.68], [-1.64, 8.58, 14.68], [-1.64, 6.34, 17.9], [-3.29, 4.87, 17.9], [-1.64, 7.11, 20.01], [-3.29, 8.58, 20.01], [-3.29, 6.34, 23.23], [-1.64, 4.87, 23.23], [-3.29, 7.11, 25.34], [-1.64, 8.58, 25.34], [-1.63, 6.33, 28.57], [-3.27, 4.85, 28.54], [-1.66, 7.12, 30.69], [-3.3, 8.59, 30.64], [-1.65, 10.86, 7.27], [-3.3, 9.4, 7.26], [-1.65, 11.64, 9.36], [3.28, 4.14, 9.35], [-3.29, 10.82, 12.57], [-1.64, 9.35, 12.57], [3.29, 2.63, 14.68], [4.93, 4.1, 14.68], [-1.64, 10.82, 17.9], [-3.29, 9.35, 17.9], [-1.64, 11.6, 20.01], [3.29, 4.1, 20.01], [-3.29, 10.82, 23.23], [-1.64, 9.35, 23.23], [3.29, 2.63, 25.34], [4.93, 4.1, 25.34], [-1.65, 10.81, 28.58], [-3.29, 9.34, 28.52], [-1.64, 11.58, 30.7], [3.28, 4.07, 30.69], [1.64, 1.89, 7.27], [-0.01, 0.44, 7.26], [1.64, 2.67, 9.36], [-0.01, 4.14, 9.35], [0.0, 1.85, 12.57], [-4.93, 9.35, 12.57], [0.0, 2.63, 14.68], [1.64, 4.1, 14.68], [1.64, 1.85, 17.9], [0.0, 0.39, 17.9], [1.64, 2.63, 20.01], [0.0, 4.1, 20.01], [0.0, 1.85, 23.23], [-4.93, 9.35, 23.23], [0.0, 2.63, 25.34], [1.64, 4.1, 25.34], [1.62, 1.84, 28.52], [-0.02, 0.37, 28.57], [1.64, 2.59, 30.64], [0.01, 4.07, 30.68], [1.64, 6.38, 7.27], [-0.01, 4.92, 7.26], [1.64, 7.16, 9.36], [-0.01, 8.62, 9.35], [0.0, 6.34, 12.57], [1.64, 4.87, 12.57], [0.0, 7.11, 14.68], [1.64, 8.58, 14.68], [1.64, 6.34, 17.9], [0.0, 4.87, 17.9], [1.64, 7.11, 20.01], [0.0, 8.58, 20.01], [0.0, 6.34, 23.23], [1.64, 4.87, 23.23], [0.0, 7.11, 25.34], [1.64, 8.58, 25.34], [1.64, 6.33, 28.58], [0.01, 4.85, 28.57], [1.65, 7.11, 30.69], [-0.0, 8.58, 30.7], [1.64, 10.86, 7.27], [-0.01, 9.4, 7.26], [-4.94, 7.16, 9.36], [-0.01, 13.1, 9.35], [0.0, 10.82, 12.57], [1.64, 9.35, 12.57], [0.0, 11.6, 14.68], [-4.93, 8.58, 14.68], [1.64, 10.82, 17.9], [0.0, 9.35, 17.9], [-4.93, 7.11, 20.01], [0.0, 13.06, 20.01], [0.0, 10.82, 23.23], [1.64, 9.35, 23.23], [0.0, 11.6, 25.34], [-4.93, 8.58, 25.34], [1.65, 10.8, 28.53], [-0.0, 9.34, 28.57], [-4.91, 7.09, 30.64], [0.01, 13.04, 30.69], [4.92, 6.38, 7.27], [3.28, 4.92, 7.26], [-1.65, 2.67, 9.36], [3.28, 8.62, 9.35], [3.29, 6.34, 12.57], [4.93, 4.87, 12.57], [3.29, 7.11, 14.68], [-1.64, 4.1, 14.68], [4.93, 6.34, 17.9], [3.29, 4.87, 17.9], [-1.64, 2.63, 20.01], [3.29, 8.58, 20.01], [3.29, 6.34, 23.23], [4.93, 4.87, 23.23], [3.29, 7.11, 25.34], [-1.64, 4.1, 25.34], [4.91, 6.33, 28.57], [3.28, 4.85, 28.58], [-1.65, 2.62, 30.69], [3.29, 8.58, 30.66], [0.91, 4.46, 53.21], [1.08, 4.58, 51.55], [2.51, 5.56, 51.37], [-0.28, 5.89, 51.02], [4.09, 6.63, 49.22], [1.31, 6.96, 48.91], [2.74, 7.93, 48.71], [2.89, 8.05, 47.04], [2.37, 5.44, 46.46], [2.2, 5.31, 44.79], [4.08, 6.56, 44.6], [1.37, 6.99, 44.28], [2.48, 5.51, 42.48], [-0.23, 5.94, 42.16], [1.65, 7.18, 41.96], [1.49, 7.05, 40.3], [0.96, 4.44, 39.71], [1.12, 4.56, 38.05], [2.55, 5.54, 37.86], [-0.23, 5.87, 37.53], [4.1, 6.58, 35.75], [1.33, 6.92, 35.42], [2.76, 7.9, 35.23], [2.93, 7.97, 33.56], [4.2, 6.7, 53.21], [4.37, 6.82, 51.55], [-0.78, 3.32, 51.37], [3.01, 8.13, 51.02], [0.8, 4.39, 49.22], [-1.97, 4.72, 48.91], [-0.55, 5.69, 48.71], [-0.39, 5.81, 47.04], [-0.92, 3.19, 46.46], [-1.09, 3.07, 44.79], [0.79, 4.32, 44.6], [-1.92, 4.75, 44.28], [-0.81, 3.27, 42.48], [3.06, 8.19, 42.16], [-1.63, 4.94, 41.96], [-1.8, 4.81, 40.3], [4.24, 6.69, 39.71], [4.41, 6.8, 38.05], [-0.74, 3.3, 37.86], [3.06, 8.11, 37.52], [0.8, 4.34, 35.76], [-1.96, 4.68, 35.38], [-0.53, 5.67, 35.23], [-0.34, 5.81, 33.57], [-1.28, 7.45, 53.21], [-1.11, 7.57, 51.55], [0.31, 8.55, 51.37], [-2.47, 8.88, 51.02], [1.9, 9.62, 49.22], [-0.88, 9.95, 48.91], [0.54, 10.92, 48.71], [0.7, 11.04, 47.04], [0.18, 8.42, 46.46], [0.01, 8.3, 44.79], [1.89, 9.55, 44.6], [-0.82, 9.98, 44.28], [0.29, 8.5, 42.48], [-2.42, 8.93, 42.16], [-0.54, 10.17, 41.96], [-0.7, 10.04, 40.3], [-1.24, 7.43, 39.71], [-1.07, 7.55, 38.05], [0.35, 8.53, 37.86], [-2.43, 8.86, 37.52], [1.91, 9.58, 35.73], [-0.86, 9.91, 35.42], [0.57, 10.9, 35.22], [0.67, 11.02, 33.55], [2.01, 9.69, 53.21], [2.18, 9.81, 51.55], [-2.97, 6.31, 51.37], [0.82, 11.12, 51.02], [-1.39, 7.37, 49.22], [-4.16, 7.71, 48.91], [-2.74, 8.68, 48.71], [-2.58, 8.8, 47.04], [-3.11, 6.18, 46.46], [-3.28, 6.06, 44.79], [-1.4, 7.3, 44.6], [-4.11, 7.74, 44.28], [-3.0, 6.26, 42.48], [0.86, 11.18, 42.16], [-3.83, 7.93, 41.96], [-3.99, 7.8, 40.3], [2.05, 9.68, 39.71], [2.22, 9.79, 38.05], [-2.93, 6.29, 37.86], [0.87, 11.11, 37.52], [-1.39, 7.33, 35.77], [-4.15, 7.67, 35.37], [-2.71, 8.65, 35.23], [-2.48, 8.76, 33.57], [-3.47, 10.43, 53.21], [-3.3, 10.56, 51.55], [-1.88, 11.54, 51.37], [1.92, 2.9, 51.02], [-0.29, 12.61, 49.22], [3.51, 3.97, 48.91], [4.93, 4.94, 48.71], [5.09, 5.06, 47.04], [-2.01, 11.41, 46.46], [-2.18, 11.29, 44.79], [-0.31, 12.54, 44.6], [3.56, 4.0, 44.28], [-1.9, 11.49, 42.48], [1.96, 2.96, 42.16], [3.84, 4.19, 41.96], [3.68, 4.06, 40.3], [-3.43, 10.42, 39.71], [-3.26, 10.54, 38.05], [-1.84, 11.52, 37.86], [1.96, 2.88, 37.52], [-0.28, 12.57, 35.75], [3.53, 3.93, 35.42], [4.96, 4.92, 35.22], [5.09, 5.0, 33.55], [-0.18, 12.68, 53.21], [-0.01, 12.8, 51.55], [-5.16, 9.3, 51.37], [5.2, 5.14, 51.02], [-3.58, 10.36, 49.22], [0.22, 1.73, 48.91], [1.64, 2.7, 48.71], [1.8, 2.82, 47.04], [-5.3, 9.17, 46.46], [-5.47, 9.05, 44.79], [-3.59, 10.29, 44.6], [0.27, 1.76, 44.28], [-5.19, 9.25, 42.48], [5.25, 5.2, 42.16], [0.56, 1.95, 41.96], [0.39, 1.82, 40.3], [-0.14, 12.66, 39.71], [0.03, 12.78, 38.05], [-5.12, 9.28, 37.86], [5.25, 5.13, 37.53], [-3.58, 10.32, 35.74], [0.24, 1.69, 35.37], [1.67, 2.68, 35.23], [1.86, 2.87, 33.58]], "largest_force_eV_per_A": 0.121}, "notes_on_the_results": {"warnings": ["r²SCAN all but closes P's gap, so its edges are less sure.", "In r²SCAN's narrower gaps the two crystals' bands overlap, so charge that passes between them may make the offsets too small."]}, "run_times": ["structure search with the learned potential PET-MAD and D3 (264 atoms): 896 s on 16 vCPUs (AMD EPYC).", "r²SCAN+rVV10 potentials and edges of a bulk crystal in our DFT code, 2 runs (4 to 16 atoms): 6 s each on 16 vCPUs (AMD EPYC).", "HSE06 band edges of a bulk crystal in our DFT code, 2 runs (4 to 16 atoms): 7 to 13 s each on 16 vCPUs (AMD EPYC, Intel Xeon).", "r²SCAN+rVV10 relaxation of a slab in our DFT code, 3 runs (120 to 264 atoms): 105 to 1,852 s each on 16 vCPUs (AMD EPYC).", "r²SCAN+rVV10 single point of a slab in our DFT code, 3 runs (120 to 264 atoms): 67 to 404 s each on 16 vCPUs (AMD EPYC)."]}